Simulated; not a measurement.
{"title": "Diffusion of Ag through NiSi₂, as an interstitial", "series": ["Ag in silicides, between the sites", "Guests in NiSi₂, between the sites"], "method": "Plane-wave PAW DFT in our DFT code, in a neutral periodic cell of the ideal crystal, of fixed size, at 0 K, with no zero-point energy or spin–orbit coupling. The learned potential PET-MAD-S 1.6 proposed starting structures, and gives none of the values. r²SCAN relaxed them with quicker settings: a 2×2×2 k-mesh, a smearing of 0.2 eV, coarser grids, larger cores for a host's late metals, and plane waves that fade out around 390 eV. r²SCAN's energies are single points at those structures, on a 5×5×5 mesh (interpolated from a coarser one) with that cutoff at 510 eV and a search for lower electronic and magnetic states, and are extrapolated from a smearing of 0.1 eV to none. PBEsol, RPBE and optB86b-vdW gave single points on the coarse mesh, with spin only where r²SCAN has moments and with those structures stretched to each one's own lattice, and take r²SCAN's correction for the mesh.", "search": "The potential found 7 forms and tried 41 paths between them. r²SCAN then made 19 relaxations, screened the saddles that could matter by single points, and made 11 climbing-image elastic bands, from bent starts. No saddle's vibrations were calculated. The search lets the guest push out a host atom that stays near, but adds no other defect to the ideal crystal. This is diffusion through the perfect lattice, while in a real film grain boundaries are often much faster.", "definitions": "The migration barrier is the highest saddle of the lowest path found on which the guest can travel without end, over the defect's lowest form. The highest saddle over the guest's own element is the solution energy plus the barrier. The guest comes from face-centred cubic Ag. A relaxation volume is by how much the defect would swell a free crystal, and directions are on the conventional cell's three axes.", "known_errors": "Interstitials' barriers in compounds haven't been checked against measurements. In tests, a final mesh 1.6 times as dense moved 9 barriers by 0.01 eV on average (0.4% of their size, and 0.03 eV at most), and 21 vacancies' formation energies by 0.03 eV on average (1.4% of their size, and 0.13 eV at most). Cells of twice the size moved 14 barriers by 0.09 eV on average (3.0% of their size, and 0.39 eV at most), and 12 vacancies' formation energies by 0.07 eV on average (2.3% of their size, and 0.29 eV at most). VASP in our DFT code's place moved 7 barriers by 0.01 eV on average (0.3% of their size, and 0.02 eV at most), and 4 vacancies' formation energies by 0.01 eV on average (0.3% of their size, and 0.02 eV at most). The search can miss a lower path or form. Of 53 routes that a test searched again, twice as hard and with other potentials, 4 ended with a saddle or a resting form over 0.1 eV lower, and 2 with one that much higher, by up to 23% of the barrier. ", "host": {"name": "NiSi₂", "structure": "fluorite", "space_group": "Fm-3m (225)", "r²SCAN lattice constants, Å": [5.386, 5.386, 5.386], "r²SCAN bulk modulus, GPa": 161, "supercell": "192 sites, at least 15.23 Å from their images", "formation energy, eV per atom": {"r²SCAN": -0.35, "PBEsol": -0.45, "RPBE": -0.31, "optB86b-vdW": -0.33}, "r²SCAN mean Bader charges, e": {"Ni": -0.97, "Si": 0.49}, "r²SCAN chemical potentials, in eV from the pure elements'": {"Ni-rich (where Si vacancies cost nothing)": {"Ni": -0.71, "Si": -0.17}, "Si-rich": {"Ni": -1.05, "Si": 0.0}}}, "values": {"migration barrier, eV": {"r²SCAN": 1.03, "PBEsol": 0.94, "RPBE": 0.89, "optB86b-vdW": 0.89}, "solution energy, eV": {"r²SCAN": 4.66, "PBEsol": 3.99, "RPBE": 3.92, "optB86b-vdW": 4.0}, "highest saddle over the guest's own element, eV": {"r²SCAN": 5.69, "PBEsol": 4.92, "RPBE": 4.81, "optB86b-vdW": 4.89}, "directions": "That barrier is for travel in all three dimensions.", "agreement": "r²SCAN, PBEsol, RPBE and optB86b-vdW put the migration barrier from 0.89 to 1.03 eV, a spread of 14% of r²SCAN's value."}, "rates": {"about": "Each is log₁₀ of a rate in s⁻¹, as ν exp(−E/kT) with that functional's energy. ν is 2.7 THz, the frequency in a sine-shaped well of the limiting hop's r²SCAN height, length and mass. That leaves out the entropy and the number of equivalent hops, which can add two or more decades, and an error of 0.1 eV is 0.75 decades at 400 °C.", "one interstitial's passages over the highest saddle": {"100 °C": {"r²SCAN": -1.5, "PBEsol": -0.2, "RPBE": 0.4, "optB86b-vdW": 0.4}, "400 °C": {"r²SCAN": 4.7, "PBEsol": 5.4, "RPBE": 5.8, "optB86b-vdW": 5.8}, "800 °C": {"r²SCAN": 7.6, "PBEsol": 8.0, "RPBE": 8.3, "optB86b-vdW": 8.2}}}, "the lowest form, in r²SCAN": {"form": "The guest is on a site of Si, 0.04 Å from its centre. An atom of Si (4.0 Å from the guest) lies off the sites, 2.24 Å from an atom of Si.", "guest's nearest atoms' distances, Å": {"Si": [2.48, 2.65, 2.65, 2.68, 2.7, 2.7], "Ni": [2.53, 2.53, 2.56, 2.58]}, "guest's Bader charge, e": -0.2, "guest's Bader volume, Å³": 16.3, "guest's moment, μB": 0.0, "relaxation volume, Å³": 20.4, "atoms around the guest (x y z from it, Å)": "Si 0.26 0.26 2.45; Ni -1.44 1.46 -1.48; Ni 1.46 -1.44 -1.48; Ni -1.50 -1.50 1.43; Ni 1.57 1.57 1.31; Si -2.65 0.01 -0.03; Si 0.01 -2.65 -0.03; Si 0.01 0.01 -2.68; Si 0.02 2.70 -0.07; Si 2.70 0.02 -0.07"}, "the highest saddle, in r²SCAN": {"on a hop in which": "the guest moves 2.25 Å and an atom of Si moves 1.96 Å", "guest's nearest atoms' distances, Å": {"Si": [2.39, 2.39, 2.41, 2.51, 2.68, 2.74, 2.74, 2.95], "Ni": [2.52, 2.57, 2.57, 3.08, 3.08]}, "guest's Bader charge, e": -0.27, "guest's Bader volume, Å³": 14.3, "guest's moment, μB": 0.0, "relaxation volume, Å³": 22.7, "atoms around the guest (x y z from it, Å)": "Si 1.07 -1.12 -1.82; Si 1.06 1.82 1.12; Si 0.33 -1.69 1.69; Si -1.93 -1.13 1.13; Ni 2.44 0.44 -0.44; Ni -0.46 0.42 2.50; Ni -0.46 -2.50 -0.42; Si 1.00 1.76 -1.76; Si -1.82 1.74 1.07; Si -1.82 -1.07 -1.75; Si -1.76 1.68 -1.68; Ni -0.39 3.04 -0.31; Ni -0.39 0.31 -3.04; Ni -3.11 0.30 -0.31"}, "path": {"about": "Energies here are r²SCAN's with the quicker settings, over form A, which is the lowest with the final ones. These hops can be repeated without end, and each round advances the guest by 3.81 Å along [0 1 1] on average.", "forms": {"A": {"energy, eV": 0.0, "form": "The guest is on a site of Si, 0.04 Å from its centre. An atom of Si (4.0 Å from the guest) lies off the sites, 2.24 Å from an atom of Si."}, "B": {"energy, eV": 0.02, "form": "The guest is on a site of Si, 0.22 Å from its centre. An atom of Si (2.4 Å from the guest) lies off the sites, 2.26 Å from an atom of Si."}, "C": {"energy, eV": 0.06, "form": "The guest is on a site of Si, 0.31 Å from its centre. An atom of Si lies off the sites, 2.33 Å from the guest."}, "D": {"energy, eV": 0.02, "form": "The guest lies off the sites, 2.33 Å from the nearest."}}, "hops": [{"from": "B", "to": "C", "in which": "an atom of Si moves 0.39 Å", "top, eV": 0.06}, {"from": "C", "to": "D", "in which": "the guest moves 2.25 Å and an atom of Si moves 1.96 Å", "top, eV": 1.04}, {"from": "D", "to": "C", "in which": "the guest moves 2.25 Å and an atom of Si moves 1.96 Å", "top, eV": 1.04}, {"from": "C", "to": "B", "in which": "an atom of Si moves 0.39 Å", "top, eV": 0.06}]}, "run_times": ["r²SCAN relaxation of the perfect supercell, in our DFT code (192 atoms): 103 s on 16 vCPUs (AMD EPYC).", "r²SCAN single points at the full cutoff, on the fine mesh with a search for lower electronic states, and on the coarse mesh, in our DFT code, 4 runs (192 to 193 atoms): 66 to 92 s each on one H100.", "single points in PBEsol, RPBE, optB86b-vdW, in our DFT code, 2 runs (192 to 193 atoms): 13 to 29 s each on one H100.", "relaxations of a reference crystal or molecule in each functional, in our DFT code, 8 runs (1 to 8 atoms): 6 to 19 s each on 8 vCPUs (AMD EPYC).", "a search for forms and paths with the learned potential PET-MAD-S 1.6, which only proposes structures, 2 runs (193 atoms): 1,504 to 1,656 s each on 16 vCPUs (AMD EPYC, Intel Xeon).", "a stretch of the search for the lowest path, which is many r²SCAN relaxations and elastic bands, in our DFT code (193 atoms): 372 s on one H100."]}